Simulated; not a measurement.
{"property": "structure and energy of a dislocation's core", "host": "InN", "host_structure": "wurtzite", "dislocation": "threading mixed (a+c) dislocation", "burgers_vector": "1/3⟨11-23⟩, 6.73 Å long", "line": "[0001]", "glide_plane": "{1-100}", "form": "a bonding from a further search", "series": "The threading mixed (a+c) dislocation by host and by form, and the dislocations of InN.", "cell": "A periodic cell of 336 atoms, 5.7 Å long along the line, has two straight dislocations of opposite sign. Each lies 19 Å from the nearest other, and the cell was strained to cancel its mean stress, except along the line.", "method": "Plane-wave PAW DFT, at 0 K, with no vibrations or spin–orbit coupling. Every run has a cutoff of 330 eV (the middle of its fade, and below the program's default for many elements) and Gaussian smearing of 0.01 eV. r²SCAN relaxed the structures, at its own lattice. The values in HSE06 and LAK are single points on those, scaled for LAK to its own volume. Each supercell's energy follows the DFT code's search for lower electronic states, magnetic ones included. Forces are under 0.005 eV/Å on a 1×1×2 k-mesh that is shifted by a quarter step. The final energies and bands are on Γ-centred meshes, of 1×1×8 in r²SCAN and LAK, and 1×1×4 in HSE06.", "search": "Classical potentials, fitted to other crystals of this sort or to this one, relaxed 2397 starts from elasticity, some after heating. DFT relaxed 3 of their low or well-known forms. It also relaxed 3 from further searches in this crystal or its relatives, by DFT or with a potential's help. The learned potential PET-MAD then relaxed 320 random leaps from the lowest, and DFT relaxed 1 of its other forms. Only neutral, stoichiometric cells of this period were tried.", "definition": "Energies are for each Å of one dislocation, as the mean of the two. The excess is over the same atoms in the perfect crystal, and depends on this cell. The core's energy is that less the array's anisotropic elastic energy, such that a lone dipole of width d along x has 2 E_core + 2 K ln(d/b). So it depends on the choice of b as the core's radius. The excess volume is the cell's over the crystal's for the same atoms, at the crystal's length along the line. It includes the change that would cancel the relaxation's leftover stress, by linear elasticity. Forms are compared by the core's energy, with r²SCAN's elastic energies in every method.", "known_errors": "This kind of calculation missed its check against measurements. Only 4 of 11 HSE06 level depths were within a factor of 1.5 (median error 61%), and those of partials in CdTe, ZnSe and GaN, which charge each other in these cells, were 680–850% too deep. r²SCAN matched 9 of 11 imaged forms, no better than guessing, missing AlN's edge and GaN's mixed core. Two spacings in CdTe were 1% and 11% too wide. Energies and bond lengths are unchecked. For the lowest forms of 12 partials and Lomer dislocations, a cell with 1.8 times the atoms changed the core's energy by 0.005 eV/Å (2%) on average, and the array's HSE06 gap by 0.05 eV (5%). Split and metallic cores can change several times as much. In 19 random cases, twice as many leaps from another seed found a lower form twice, by up to 0.015 eV/Å (4%), and once missed the first search's, by 0.07 eV/Å (12%). In 58 tests of r²SCAN, PBEsol and RPBE on small cells, these settings gave forces within 0.5% of those at 600 eV with the default cores.", "doubts": ["Some of these results are doubtful; see the notes after them."], "excess_energy_eV_per_ang": {"r²SCAN": 2.464, "HSE06": 2.619, "LAK": 2.603}, "agreement": "They span 0.155 eV/Å, or 6% of their mean size.", "in_r²SCAN": {"core_energy_eV_per_ang": 1.503, "elastic_energy_eV_per_ang": 0.961, "prefactor_K_eV_per_ang": 1.353, "excess_volume_ang3_per_ang": -2.6, "crystal": {"lattice_ang": {"a": 3.548, "c": 5.722}, "stiffness_GPa": {"C11": 223, "C12": 110, "C13": 91, "C33": 228, "C44": 51}}}, "forms": {"energy_over_r²SCAN's_lowest_form_eV_per_ang": {"a bonding from a further search": {"r²SCAN": 0.0, "HSE06": 0.0, "LAK": 0.0}, "5/7 ring (rings as seen along the line)": {"r²SCAN": 0.199, "HSE06": 0.221, "LAK": 0.222}}, "agreement": "No method puts another form more than 0.005 eV/Å below r²SCAN's lowest.", "caution": "Some of these results are doubtful; see the notes after them.", "starts_that_gave_no_form_of_their_own": {"double 5/6 ring, around a split column": "It became another, higher form."}, "notes_on_the_results": {"caution": ["The forms' two cores ended from 21 to 23 Å apart along x. The elastic term makes up for that only roughly: one 60° core of Si differed by 0.06 eV/Å (18%) between 17 and 21 Å."]}}, "Kohn_Sham_levels": {"about": "In eV above the perfect crystal's valence edge, as the potential at the atoms farthest from the cores places it, and at the mesh's k-points. They include the shifts from the array's strain. Where has_gap is false, bands overlap or are partly filled. bands has up to four filled and four empty ones that reach into the gap (in a magnetic cell each is one spin's), each as its lowest and highest level, its filling, and at its end nearest mid-gap its shares within 2.3 bonds of the first core and the second core (where an even spread gives 0.09).", "r²SCAN": {"crystal's_gap": 0.08, "highest_filled_level": 0.28, "lowest_empty_level": 0.31, "has_gap": true}, "HSE06": {"crystal's_gap": 0.68, "highest_filled_level": 0.34, "lowest_empty_level": 0.53, "has_gap": true, "bands": [[-0.31, 0.21, 1.0, 0.22, 0.32], [-0.28, 0.24, 1.0, 0.23, 0.28], [-0.21, 0.32, 1.0, 0.31, 0.24], [-0.18, 0.34, 1.0, 0.19, 0.2], [0.53, 3.06, 0.0, 0.08, 0.1]]}, "LAK": {"crystal's_gap": 0.23, "highest_filled_level": 0.32, "lowest_empty_level": 0.3, "has_gap": false}}, "structure_in_r²SCAN": {"about": "z is along the line, and y normal to {1-100}. The atoms nearest to a core are given as element, x, y and z in Å from its middle, and Löwdin charge in e (less the cell's mean). Atoms count as bonded within 1.2 times the crystal's bond, and like ones that share no unlike neighbour within 1.22 times their covalent radii's sum and 1.4 bonds (1.5 if both lack a neighbour).", "cell_ang": [[21.33, -21.51, 2.57], [20.99, 21.51, -3.67], [0.0, 0.0, 5.72]], "first core": {"period_ang": 5.72, "in_5.72_ang_of_line": {"rings_of_3_4_5_or_7_atoms": {"4": 2}, "atoms_without_their_four_usual_neighbours": {"In bonded to 3 N": 1, "In bonded to 5 N": 1}}, "shortest_and_longest_bonds_ang": {"In–N": [2.08, 2.5]}, "least_and_greatest_bond_angle_deg": [81, 164], "least_and_greatest_Voronoi_volume_percent_over_the_crystal's": [-9.8, 10.9], "electron's_potential_energy_around_it_over_the_far_atoms'_eV": -0.08, "atoms": ["N -0.51 -0.97 2.55 -0.89", "In -0.47 -1.01 0.40 0.86", "N -0.48 1.06 5.35 -0.87", "In -0.42 1.25 3.19 0.92", "N 1.48 -1.03 5.12 -0.90", "In 1.54 -1.10 2.96 0.87", "In 1.65 1.01 0.19 0.88", "N 1.64 1.06 2.35 -0.88", "N -2.33 1.76 2.24 -0.88", "In -1.84 -2.30 3.57 0.88", "In -2.39 1.87 0.08 0.88", "N -1.94 -2.47 0.03 -0.86", "N 0.33 3.58 3.71 -0.86", "N 3.04 -2.30 1.97 -0.88", "In 3.01 -2.39 5.51 0.88", "In 3.46 1.76 3.21 0.88", "In 0.51 3.88 1.64 0.88", "In -3.72 -1.35 0.60 0.88", "N -3.70 -1.42 2.77 -0.89", "N 3.49 1.90 5.37 -0.89", "In -3.98 0.69 3.15 0.90", "N -4.06 0.59 5.33 -0.88"]}, "second core": {"period_ang": 5.72, "in_5.72_ang_of_line": {"rings_of_3_4_5_or_7_atoms": {"4": 2}, "atoms_without_their_four_usual_neighbours": {"In bonded to 3 N": 1, "N bonded to 3 In": 1}}, "shortest_and_longest_bonds_ang": {"In–N": [2.08, 2.38]}, "least_and_greatest_bond_angle_deg": [81, 144], "least_and_greatest_Voronoi_volume_percent_over_the_crystal's": [-8.9, 11.1], "electron's_potential_energy_around_it_over_the_far_atoms'_eV": -0.05, "atoms": ["N -0.94 -1.00 4.77 -0.88", "In -0.91 1.06 5.52 0.86", "N -0.96 1.03 1.95 -0.89", "N 1.04 1.01 4.52 -0.90", "In -0.88 -1.17 2.63 0.92", "In 1.10 1.10 2.36 0.86", "In 1.19 -1.03 5.31 0.88", "N 1.17 -1.11 1.76 -0.87", "N -2.76 -1.72 1.70 -0.89", "In -2.31 2.34 2.96 0.88", "In -2.81 -1.83 5.27 0.88", "N 2.58 2.30 1.37 -0.88", "N -2.40 2.50 5.15 -0.87", "In 2.55 2.38 4.90 0.88", "In 3.02 -1.77 2.67 0.88", "N 0.03 -3.56 3.27 -0.87", "N 3.05 -1.91 4.83 -0.89", "In 0.23 -3.81 1.20 0.87"]}}, "notes_on_the_results": {"doubts": ["In r²SCAN this cell has little or no gap, so its energy and structure may depend on the few k-points along the line, and a hybrid's gap or moments there can be false.", "The lowest form is in two parts, which the subtracted elastic energy takes as one thin line. "]}, "run_times": ["r²SCAN relaxations of a clean dipole's atoms and cell, in the DFT code, 6 runs (336 atoms): 906 to 1,761 s each on 16 vCPUs (AMD EPYC).", "r²SCAN single point of a clean dipole, with a search for lower electronic states, in the DFT code (336 atoms): 43 s on one H100.", "HSE06 single point of a clean dipole, with a search for lower electronic states, in the DFT code (336 atoms): 57 s on one H100.", "LAK single point of a clean dipole, with a search for lower electronic states, in the DFT code (336 atoms): 56 s on one H100.", "a search for other forms of the cores, with the learned potential PET-MAD, 2 runs (336 atoms): 494 to 624 s each on 16 vCPUs (AMD EPYC).", "r²SCAN single point of the perfect supercell, with a search for lower electronic states, in the DFT code (336 atoms): 31 s on one H200.", "HSE06 single point of the perfect supercell, with a search for lower electronic states, in the DFT code (336 atoms): 42 s on one H200.", "LAK single point of the perfect supercell, with a search for lower electronic states, in the DFT code (336 atoms): 34 s on one H200."]}